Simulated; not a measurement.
{"formula": "ZnMnGa4S8", "space_group": "C2", "property": "effective masses", "method": {"name": "r²SCAN without spin–orbit coupling or phonons, as the bare bands' conductivity masses, averaged over each edge's carriers at 300 K", "program": "The DFT code and BoltzTraP2 26.3.1", "known_error": "We have no test on magnets or on bands as narrow as its holes', whose masses depend strongly on the functional, and whose real carriers often hop as small polarons."}, "notes": ["A carrier's mass is the harmonic mean over directions.", "The distance to the next band is the least at one k-point, among the states within 0.1 eV of the edge.", "The masses are averaged over magnetic domains.", "The moments are held in their order, which a real crystal may have lost at 300 K. Another order, even of nearly the same energy, can halve or double a heavy mass.", "The remaining notes are on the crystal's structure and ground state.", "r²SCAN can choose the wrong magnetic order, or give one to a crystal that really has none."], "caution": "The crystal's structure or ground state is in some doubt; see the notes after the results.", "structure": {"cell": {"a": 7.604, "b": 10.358, "c": 7.605, "beta": 90.03}, "sites": [["Zn", "2a", 0, 0, 0], ["Mn", "2b", 0, 0.4992, 0.5], ["Ga", "2a", 0, 0.4989, 0], ["Ga", "2b", 0, 1.0004, 0.5], ["Ga", "4c", 0.2493, 0.2497, 0.7534], ["S", "4c", 0.001, 0.8708, 0.7453], ["S", "4c", 0.0039, 0.3673, 0.2401], ["S", "4c", 0.241, 0.1322, 0.4994], ["S", "4c", 0.2445, 0.6283, 0.9959]], "relaxed_in": "r²SCAN", "starting_structure": "a guess, made by putting other elements into another crystal's structure, and relaxing or resizing it with learned potentials"}, "values": {"electron_mass_mₑ": 0.38, "electron_masses_by_direction_mₑ": {"at 7° from c": 0.34, "at 7° from the normal to the bc plane": 0.39, "along b": 0.44}, "electron_density_of_states_mass_mₑ": 0.35, "effective_density_of_conduction_states_at_300_K_per_cm3": 5.2e+18, "distance_to_the_next_conduction_band_of_its_spin_eV": 0.34, "hole_mass_mₑ": 4.2, "hole_masses_by_direction_mₑ": {"along b": 3.1, "at 7° from [101]": 3.8, "at 7° from [10−1]": 7.6}, "hole_density_of_states_mass_mₑ": 4.2, "effective_density_of_valence_states_at_300_K_per_cm3": 2.1e+20, "distance_to_the_next_valence_band_of_its_spin_eV": 0.07}, "ground_state": {"method": "r²SCAN", "program": "dft", "energy_above_hull_meV_per_atom": 1, "magnetic_order": "antiferromagnetic"}, "notes_on_the_results": {"notes": ["The magnetic cell is twice as large as the crystal's primitive cell. That folds the bands, so the next band can be the same one, brought from another wavevector.", "The remaining notes are on the crystal's structure and ground state.", "Without a U, the gap in r²SCAN of a compound with moments on an open d shell can be several times too narrow."]}, "run_times": {"this_property": ["r²SCAN single point with band energies, 6 runs (28 atoms, 64 k-points, spin-polarised): from 78 s (bands at 32 k-points) to 5.9 min (bands at 320 k-points) on 16 vCPUs (AMD EPYC), summing to 22 min.", "BoltzTraP2, band interpolation and Boltzmann transport (28 atoms, 18 bands, 621 irreducible k-points): 59 s on 4 vCPUs (AMD EPYC).", "Together these used 6.0 vCPU-hours."]}}